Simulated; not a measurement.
{"series": "Adsorption of O on hexagonal La₂O₃(0001)", "what_changes": "how the surface is ended", "about": "These values are gathered from the members' own records, and the series may have further members that aren't given here. A pair of members is compared in the methods that have both. The methods disagree on it if two put it in opposite orders, each by more than any stated margin, and it's otherwise too close to tell if one is within that margin. Signs are counted likewise. A percentage is null where the mean size is within the margin. Agreement between methods doesn't show that they're right.", "quantities": [{"quantity": "adsorption energy, in eV", "methods_and_checks": ["Plane-wave PAW DFT, with one adsorbate in a periodic slab's cell. A learned potential proposed the poses, r²SCAN+rVV10 relaxed the best, and the other functionals took its lowest structure, which they relaxed again on metals and left as it was elsewhere, so another form may be lower in them. Each value is for the lowest structure found in which the adsorbate stays whole, counted from the clean slab and the free adsorbate, and is negative for binding. A member that reacted in every start, or in effect in its lowest structure, is missing. Reactions weren't searched for and no barrier was calculated, so a member with no remark on a lower product may be only metastable too. Members can also differ in their cell, as each one's coverage shows, and unlike surfaces in their slab's thickness and in how fully they're ended."], "members": [{"member": "bare hexagonal La₂O₃(0001)", "note": "0.8 per nm²; O bonded to the surface's La at 2.62 Å; its class is unchecked against measurements", "r²SCAN+rVV10": -2.84, "rev-vdW-DF2": -3.12, "RPBE-D3": -2.67, "HSE06-D3": -2.71, "ωB97M-V": -2.69}, {"member": "fluorinated hexagonal La₂O₃(0001), with 15.0 F per nm²", "note": "0.8 per nm²; O bonded to the surface's La at 2.49 Å, with 4 La–F bonds of the slab opened, reaching below the outermost atoms; counted from another form of the clean slab, 0.53 eV below its first in r²SCAN+rVV10; counted from a metastable form of the clean slab; its class is unchecked against measurements; its own record has a doubt", "r²SCAN+rVV10": -2.85, "rev-vdW-DF2": -3.16, "RPBE-D3": -2.74, "HSE06-D3": -2.65, "ωB97M-V": -2.82}, {"member": "hydroxylated hexagonal La₂O₃(0001), with 10.0 OH per nm²", "note": "0.8 per nm²; O bonded to the surface's La at 2.23 Å, with 3 La–O bonds of the slab opened, reaching below the outermost atoms; counted from a metastable form of the clean slab; its class is unchecked against measurements", "r²SCAN+rVV10": -1.6, "rev-vdW-DF2": -1.87, "RPBE-D3": -1.45, "HSE06-D3": -0.99, "ωB97M-V": -0.82}], "agreement": {"margin": 0.05, "all methods": {"on_each_member's_sign": {"agree": 3, "disagree": 0}, "on_each_pair's_order": {"agree": 2, "disagree": 1}}, "rev-vdW-DF2 against r²SCAN+rVV10": {"on_each_member's_sign": {"agree": 3, "disagree": 0}, "on_each_pair's_order": {"agree": 2, "disagree": 0, "too_close_to_tell": 1}, "mean_difference": -0.287, "mean_absolute_difference_as_percent_of_the_mean_size": 11.8, "mean_absolute_difference_in_changes_between_members_as_percent_of_their_mean_size": 3.2}, "RPBE-D3 against r²SCAN+rVV10": {"on_each_member's_sign": {"agree": 3, "disagree": 0}, "on_each_pair's_order": {"agree": 2, "disagree": 0, "too_close_to_tell": 1}, "mean_difference": 0.143, "mean_absolute_difference_as_percent_of_the_mean_size": 5.9, "mean_absolute_difference_in_changes_between_members_as_percent_of_their_mean_size": 4.8}, "HSE06-D3 against r²SCAN+rVV10": {"on_each_member's_sign": {"agree": 3, "disagree": 0}, "on_each_pair's_order": {"agree": 2, "disagree": 0, "too_close_to_tell": 1}, "mean_difference": 0.313, "mean_absolute_difference_as_percent_of_the_mean_size": 12.9, "mean_absolute_difference_in_changes_between_members_as_percent_of_their_mean_size": 38.4}, "ωB97M-V against r²SCAN+rVV10": {"on_each_member's_sign": {"agree": 3, "disagree": 0}, "on_each_pair's_order": {"agree": 2, "disagree": 0, "too_close_to_tell": 1}, "mean_difference": 0.32, "mean_absolute_difference_as_percent_of_the_mean_size": 13.2, "mean_absolute_difference_in_changes_between_members_as_percent_of_their_mean_size": 60.0}}}]}